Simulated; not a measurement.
{"property": "how strain changes a point defect's energies", "host": "zircon-type HfSiO4", "formula": "HfSiO4", "defect": "La on a site of Hf paired with a vacancy of O", "symbol": "La_Hf–v_O", "method": "Plane-wave PAW DFT, in a supercell of 180 sites with one k-point away from Γ, Gaussian smearing of 0.01 eV and no symmetry, at 0 K and without vibrations, dispersion or spin–orbit coupling. Each charge starts from its own lowest site, structure and spin, which a search of many sites, rebonded shapes and random moves had found in r²SCAN and HSE06, without strain and with an older build. HSE06 relaxed the atoms to 0.005 eV/Å without strain, and to 0.01 at each strain of the series. DD-r²SCAN and r²SCAN each moved the atoms again, without strain. Each method has its own lattice and elastic constants, and its cutoff's middle is 510 eV in HSE06, 570 eV in DD-r²SCAN and 570 eV in r²SCAN. DD-r²SCAN is a dielectric-dependent global hybrid on r²SCAN, whose 26.9% of exact exchange is the inverse of r²SCAN's optical permittivity. Each relaxed cell was searched for lower electronic states, with an open shell's net spin held. A strained one starts from the unstrained structure and magnetic order, so another form may come lower under strain. Dipoles come from the stress less the perfect supercell's, averaged over the defect's own symmetry. Charged formation energies have Kumagai and Oba's correction, with r²SCAN's static permittivity and its slope in the strain. Their dipoles take the band edge's own slope, in place of the program's estimated offset.", "known_error": "Against measurements, and as a share of their mean size, HSE06 missed the volumes of 12 dopants in Si, Ge, GaAs and diamond by 20% on average, the pressure shifts of 16 levels in Si, Ge, GaAs and InP by 19%, and the traceless dipoles of 6 defects in Si and diamond by 26%, with every clear sign right. Most of those levels' shifts are largely the band's own. No other host was checked, and so no oxide or nitride.", "definitions": "Strain and stress are positive in tension. The conventional cell's a lies along x and its b in the plane of x and y, and tensors are listed as xx, yy, zz, yz, xz and xy. The elastic dipole is minus the formation energy's slope in the strain, with the atoms' chemical potentials fixed. The relaxation volume is that energy's slope in the pressure, where 1 Å³ is 6.24 meV/GPa. It's the crystal's change of volume at a fixed number of sites. An atom's listed neighbours are only its nearest, and may leave out bonds that are over about a tenth longer. So these volumes and the series leave out the new site that a vacancy's atom may take elsewhere, which its formation volume and enthalpy would include. A charged defect's values depend on where its electrons go, and have the Fermi level tied to the valence band's top unless they name the conduction band. Where a strain splits either edge, dipoles and slopes take its mean, while the series takes the highest valence state and the lowest conduction one. Under biaxial strain the crystal is a film on the named plane with a free face, and under uniaxial stress a bar along the named direction with free sides, both by linear elasticity. Slopes are for the printed orientation under each equivalent plane or direction. The series takes at each sign the one that lowers the energy most, as if the defect could turn. Each charge is oriented and turned by itself, so the difference of two charges' printed slopes needn't be a level's. The values hold only for the printed form and its copies under the host's symmetry. Any form on an unlike site or along an unlike bond wasn't strained, though it can lie close in energy and have slopes of the other sign.", "notes": ["By the search it can also take the charge -3 and +2, at which it wasn't strained.", "All the methods share a supercell and k-point that needn't have the host's symmetry. Where an unpaired electron has nearly equal orbitals to choose from, that can pick one or turn the dipole."], "host_crystal": {"space_group": "I4_1/amd", "a_b_c_Å": {"HSE06": [6.591, 6.591, 5.958], "DD-r²SCAN": [6.552, 6.552, 5.937], "r²SCAN": [6.581, 6.581, 5.971]}, "volume_per_atom_Å3": {"HSE06": 10.78, "DD-r²SCAN": 10.62, "r²SCAN": 10.78}, "bulk_modulus_GPa": {"HSE06": 231, "DD-r²SCAN": 248, "r²SCAN": 235}, "elastic_constants_in_HSE06_GPa": {"C11": 438, "C12": 66, "C13": 155, "C33": 507, "C44": 116, "C66": 53}, "band_gap_eV": {"HSE06": 7.24, "DD-r²SCAN": 8.67, "r²SCAN": 5.99}, "gap_under_pressure_meV_per_GPa": {"HSE06": 24.6, "DD-r²SCAN": 24.3, "r²SCAN": 24.8}, "dipole_to_add_per_unit_charge_for_the_conduction_band_in_HSE06_eV": [5.8, 5.8, 5.3, 0.0, 0.0, 0.0]}, "states": [{"charge": 1, "net_spin_μB": 0, "structure_in_HSE06": {"point_group_within_0.1_Å": "m", "in_words": "One La has 7 O at 2.30 to 2.46 Å and 2 Si at 3.02 to 3.06 Å, and lies on a site of Hf, which in the perfect crystal has 8 neighbours at a mean 2.19 Å. A site of O, which in the perfect crystal has 3 neighbours at a mean 2.00 Å, is empty, with 1 La at 2.06 Å, 1 Hf at 2.45 Å and 1 Si at 2.48 Å from its middle. The host's other largest moves are Si by 0.86 Å and O by 0.77 Å.", "nearest_atoms_Å": ["La 0.00 1.01 0.18", "O 0.00 3.28 -0.15", "O 2.26 1.06 0.59", "O -2.27 1.01 0.59", "O 1.28 1.05 -1.86", "O -1.28 1.05 -1.86", "O -0.01 -0.27 2.25", "Hf 0.00 -2.35 1.87", "O -0.03 2.31 2.27", "Si -0.01 -2.92 -1.76", "Si 0.00 1.11 -2.83", "Si -0.01 1.03 3.24", "O -0.01 -4.02 -3.11"]}, "Bader_charges_and_volumes_in_HSE06": "La +2.25 e and 18.0 Å³; the perfect host's Hf +2.85 e and 9.4 Å³; the perfect host's O -1.54 e and 13.1 Å³; the perfect host's Si +3.30 e and 2.8 Å³", "elastic_dipole_eV": {"HSE06": [16.9, 19.9, 27.4, -5.0, 0.0, 0.0], "DD-r²SCAN": [18.2, 19.9, 28.2, -5.6, 0.0, 0.0], "r²SCAN": [17.2, 18.5, 26.7, -5.2, 0.0, 0.0]}, "relaxation_volume_Å3": {"HSE06": 14.1, "DD-r²SCAN": 13.6, "r²SCAN": 13.5}, "relaxation_volume_with_the_Fermi_level_at_the_conduction_band_Å3": {"HSE06": 18.0, "DD-r²SCAN": 17.5, "r²SCAN": 17.5}, "slopes_of_the_formation_energy": {"meV_per_%_of_biaxial_strain": {"(0 0 1)": {"HSE06": -201, "DD-r²SCAN": -208, "r²SCAN": -190}}, "meV_per_%_of_strain_under_uniaxial_stress": {"[1 0 0]": {"HSE06": -80, "DD-r²SCAN": -90, "r²SCAN": -83}, "[0 1 0]": {"HSE06": -111, "DD-r²SCAN": -108, "r²SCAN": -97}}}}, {"charge": -1, "net_spin_μB": 0, "structure_in_HSE06": {"point_group_within_0.1_Å": "m", "in_words": "One La has 7 O at 2.31 to 2.48 Å, 2 Si at 3.02 to 3.06 Å and 1 Si at 3.33 Å, and lies on a site of Hf, which in the perfect crystal has 8 neighbours at a mean 2.19 Å. A site of O, which in the perfect crystal has 3 neighbours at a mean 2.00 Å, is empty, with 1 Si at 1.45 Å, 1 La at 2.00 Å and 1 Hf at 2.33 Å from its middle.", "nearest_atoms_Å": ["La 0.00 0.98 0.19", "Si 0.00 -2.07 -1.15", "O -2.27 1.10 0.59", "O 2.27 1.10 0.59", "Hf 0.00 -2.28 1.75", "O -0.01 3.31 -0.15", "O 0.00 -0.24 2.27", "O 1.29 1.08 -1.86", "O -1.29 1.09 -1.86", "O 0.00 2.34 2.27", "Si 0.00 1.10 -2.83", "Si 0.00 1.06 3.25"]}, "Bader_charges_and_volumes_in_HSE06": "La +2.19 e and 16.5 Å³", "elastic_dipole_eV": {"HSE06": [20.1, 14.6, 19.6, -3.1, 0.0, 0.0], "DD-r²SCAN": [21.9, 15.7, 20.9, -3.3, 0.0, 0.0], "r²SCAN": [20.9, 14.9, 20.0, -3.2, 0.0, 0.0]}, "relaxation_volume_Å3": {"HSE06": 12.4, "DD-r²SCAN": 12.4, "r²SCAN": 12.5}, "relaxation_volume_with_the_Fermi_level_at_the_conduction_band_Å3": {"HSE06": 8.4, "DD-r²SCAN": 8.5, "r²SCAN": 8.6}, "slopes_of_the_formation_energy": {"meV_per_%_of_biaxial_strain": {"(0 0 1)": {"HSE06": -227, "DD-r²SCAN": -249, "r²SCAN": -233}}, "meV_per_%_of_strain_under_uniaxial_stress": {"[1 0 0]": {"HSE06": -137, "DD-r²SCAN": -151, "r²SCAN": -142}, "[0 1 0]": {"HSE06": -79, "DD-r²SCAN": -85, "r²SCAN": -79}}}}, {"charge": -2, "net_spin_μB": 1, "structure_in_HSE06": {"point_group_within_0.04_Å": "m", "in_words": "One La has 7 O at 2.33 to 2.62 Å and 3 Si at 3.02 to 3.10 Å, and lies 0.34 Å from a site of Hf, which in the perfect crystal has 8 neighbours at a mean 2.19 Å. A site of O, which in the perfect crystal has 3 neighbours at a mean 2.00 Å, is empty, with 1 Si at 1.41 Å, 1 La at 1.79 Å and 1 Hf at 2.34 Å from its middle. The largest moments, in μB, are 0.39 on Hf, 0.21 on La and 0.13 on Si.", "nearest_atoms_Å": ["La 0.00 0.87 0.19", "Si 0.00 -1.88 -1.19", "O -2.27 1.23 0.60", "O 2.26 1.23 0.60", "Hf 0.00 -2.15 1.78", "O 0.00 -0.12 2.37", "O 1.31 1.25 -1.87", "O -1.31 1.25 -1.87", "O -0.01 3.36 -0.15", "O 0.00 2.45 2.28", "Si 0.00 1.20 -2.81", "Si 0.01 1.20 3.27"]}, "Bader_charges_and_volumes_in_HSE06": "La +2.06 e and 17.1 Å³", "elastic_dipole_eV": {"HSE06": [23.0, 13.9, 28.2, -0.9, 0.0, 0.0], "DD-r²SCAN": [24.6, 15.0, 30.0, -0.9, 0.0, 0.0], "r²SCAN": [23.6, 14.5, 28.2, -1.1, 0.0, 0.0]}, "relaxation_volume_Å3": {"HSE06": 14.3, "DD-r²SCAN": 14.3, "r²SCAN": 14.4}, "relaxation_volume_with_the_Fermi_level_at_the_conduction_band_Å3": {"HSE06": 6.4, "DD-r²SCAN": 6.5, "r²SCAN": 6.5}, "slopes_of_the_formation_energy": {"meV_per_%_of_biaxial_strain": {"(0 0 1)": {"HSE06": -197, "DD-r²SCAN": -213, "r²SCAN": -205}}, "meV_per_%_of_strain_under_uniaxial_stress": {"[1 0 0]": {"HSE06": -141, "DD-r²SCAN": -152, "r²SCAN": -146}, "[0 1 0]": {"HSE06": -46, "DD-r²SCAN": -50, "r²SCAN": -49}}}}], "levels": [{"transition": "(+1/-1)", "above_the_valence_band_eV": {"HSE06": 3.7, "DD-r²SCAN": 4.46, "r²SCAN": 2.83}, "growth_of_its_distance_from_the_valence_band_meV_per_GPa": {"HSE06": -5, "DD-r²SCAN": -4, "r²SCAN": -3}, "growth_of_its_distance_from_the_conduction_band_meV_per_GPa": {"HSE06": 30, "DD-r²SCAN": 28, "r²SCAN": 28}}, {"transition": "(-1/-2)", "above_the_valence_band_eV": {"HSE06": 6.63, "DD-r²SCAN": 7.45, "r²SCAN": 5.67}, "growth_of_its_distance_from_the_valence_band_meV_per_GPa": {"HSE06": 12, "DD-r²SCAN": 12, "r²SCAN": 12}, "growth_of_its_distance_from_the_conduction_band_meV_per_GPa": {"HSE06": 13, "DD-r²SCAN": 13, "r²SCAN": 13}}], "agreement_of_the_methods": "Each of the defect's volumes and slopes has 3 methods. Of the 19 that aren't close to zero, they agree on every sign, and their range is a median 7% of the largest size. They agree on the order of the charges' volumes.", "series_in_HSE06": {"hydrostatic_pressure": {"volume_change_%": [-1.5, 0.0, 1.5], "pressure_GPa": [3.61, 0.0, -3.33], "band_gap_eV": [7.323, 7.238, 7.152], "charge_+1": {"change_in_formation_energy_meV": [296, 0, -310], "the_same_at_the_conduction_band_meV": [381, 0, -396], "mean_distance_from_La_to_its_7_nearest_O_Å": [2.366, 2.375, 2.384], "mean_distance_from_an_empty_site_of_O_to_its_neighbours_Å": [2.297, 2.327, 2.356]}, "charge_-1": {"change_in_formation_energy_meV": [265, 0, -270], "mean_distance_from_La_to_its_7_nearest_O_Å": [2.38, 2.391, 2.402], "mean_distance_from_an_empty_site_of_O_to_its_neighbours_Å": [1.91, 1.927, 1.945]}, "charge_-2": {"change_in_formation_energy_meV": [303, 0, -316], "mean_distance_from_La_to_its_6_nearest_O_Å": [2.408, 2.42, 2.433], "mean_distance_from_an_empty_site_of_O_to_its_neighbours_Å": [1.832, 1.848, 1.864]}, "(+1/-1)_above_the_valence_band_eV": [3.689, 3.705, 3.725], "(-1/-2)_above_the_valence_band_eV": [6.669, 6.631, 6.585]}, "biaxial_strain_on_(0 0 1)": {"strain_%": [-2.0, -1.0, 0.0, 1.0, 2.0], "stress_GPa": [-9.11, -4.33, 0.0, 3.88, 7.31], "volume_change_per_unit_strain": 1.39, "band_gap_eV": [7.374, 7.32, 7.238, 7.15, 7.062], "rise_of_the_valence_top_beyond_its_mean_slope_meV": [-2, 1, 0, 5, 11], "charge_+1": {"change_in_formation_energy_meV": [350, 192, 0, -202, -408], "the_same_at_the_conduction_band_meV": [485, 274, 0, -290, -585], "mean_distance_from_La_to_its_7_nearest_O_Å": [2.371, 2.371, 2.375, 2.379, 2.385], "mean_distance_from_an_empty_site_of_O_to_its_neighbours_Å": [2.269, 2.3, 2.327, 2.351, 2.372]}, "charge_-1": {"change_in_formation_energy_meV": [447, 224, 0, -231, -460], "mean_distance_from_La_to_its_7_nearest_O_Å": [2.38, 2.385, 2.391, 2.397, 2.403], "mean_distance_from_an_empty_site_of_O_to_its_neighbours_Å": [1.9, 1.914, 1.927, 1.941, 1.955]}, "charge_-2": {"change_in_formation_energy_meV": [383, 192, 0, -208, -420], "mean_distance_from_La_to_its_6_nearest_O_Å": [2.403, 2.411, 2.42, 2.429, 2.439], "mean_distance_from_an_empty_site_of_O_to_its_neighbours_Å": [1.831, 1.839, 1.848, 1.857, 1.866]}, "(+1/-1)_above_the_valence_band_eV": [3.753, 3.721, 3.705, 3.69, 3.679], "(-1/-2)_above_the_valence_band_eV": [6.567, 6.598, 6.631, 6.654, 6.671]}, "uniaxial_stress_along_[1 0 0]_unless_another_is_named": {"strain_%": [-1.0, 0.0, 1.0], "stress_GPa": [-4.05, 0.0, 3.74], "volume_change_per_unit_strain": 0.66, "band_gap_eV": [7.277, 7.238, 7.197], "charge_+1": {"direction": ["[1 0 0]", null, "[0 1 0]"], "change_in_formation_energy_meV": [82, 0, -120], "the_same_at_the_conduction_band_meV": [120, 0, -161], "mean_distance_from_La_to_its_7_nearest_O_Å": [2.371, 2.375, 2.375], "mean_distance_from_an_empty_site_of_O_to_its_neighbours_Å": [2.332, 2.327, 2.357]}, "charge_-1": {"direction": ["[0 1 0]", null, "[1 0 0]"], "change_in_formation_energy_meV": [77, 0, -136], "mean_distance_from_La_to_its_7_nearest_O_Å": [2.39, 2.391, 2.395], "mean_distance_from_an_empty_site_of_O_to_its_neighbours_Å": [1.913, 1.927, 1.926]}, "charge_-2": {"direction": ["[0 1 0]", null, "[1 0 0]"], "change_in_formation_energy_meV": [41, 0, -146], "mean_distance_from_La_to_its_6_nearest_O_Å": [2.416, 2.42, 2.425], "mean_distance_from_an_empty_site_of_O_to_its_neighbours_Å": [1.841, 1.848, 1.849]}, "(+1/-1)_above_the_valence_band_eV": [3.702, 3.705, 3.696], "(-1/-2)_above_the_valence_band_eV": [6.595, 6.631, 6.621]}}, "run_times": ["HSE06 relaxation and search for lower states of the perfect supercell, in the DFT code (180 atoms): 38 s on one H200.", "HSE06 relaxation and search for lower states, in the DFT code, 3 runs (179 atoms): 43 to 46 s each on one H100.", "HSE06 relaxations and searches for lower states under strain of the perfect supercell, in the DFT code, 4 runs (180 atoms): 69 to 143 s each on one H200.", "HSE06 relaxations and searches for lower states under strain, in the DFT code, 3 runs (179 atoms): 304 to 388 s each on one H100.", "DD-r²SCAN relaxation and search for lower states of the perfect supercell, in the DFT code (180 atoms): 55 s on one H200.", "DD-r²SCAN relaxation and search for lower states, in the DFT code, 3 runs (179 atoms): 59 to 68 s each on one H100.", "r²SCAN relaxation and search for lower states of the perfect supercell, in the DFT code (180 atoms): 201 s on 16 vCPUs (AMD EPYC).", "r²SCAN relaxation and search for lower states, in the DFT code, 3 runs (179 atoms): 234 to 615 s each on 16 vCPUs (Intel Xeon 6975P-C)."]}